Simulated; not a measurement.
{"formula": "Sr2Ca3Sb4", "space_group": "P2_1/c", "property": "effective masses", "method": {"name": "r²SCAN+rVV10 without spin–orbit coupling or phonons, as the bare bands' conductivity masses, averaged over each edge's carriers at 300 K", "program": "The DFT code and BoltzTraP2 26.3.1"}, "notes": ["A carrier's mass is the harmonic mean over directions.", "The distance to the next band is the least at one k-point, among the states within 0.1 eV of the edge.", "Spin–orbit coupling on its heavy atoms can change the masses markedly.", "Coordinates of k are in the reciprocal axes of the conventional cell."], "caution": "Some of these results are doubtful; see the notes after them.", "values": {"electron_mass_mₑ": 0.75, "electron_masses_by_direction_mₑ": {"along b": 0.48, "at 2° from c": 0.55, "at 2° from the normal to the bc plane": 8.7}, "electron_density_of_states_mass_mₑ": 6.3, "effective_density_of_conduction_states_at_300_K_per_cm3": 4e+20, "conduction_bottom_at": "near k = (0.33, 0.34, −0.19)", "distance_to_the_next_conduction_band_eV": 0.0, "hole_mass_mₑ": 0.69, "hole_masses_by_direction_mₑ": {"at 18° from a": 0.36, "at 18° from the normal to the ab plane": 1.2, "along b": 1.3}, "hole_density_of_states_mass_mₑ": 1.1, "effective_density_of_valence_states_at_300_K_per_cm3": 3e+19, "valence_top_at": "near k = (0, 0, 0.36)", "distance_to_the_next_valence_band_eV": 0.0}, "structure": {"cell": {"a": 8.905, "b": 8.387, "c": 8.32, "beta": 112.99}, "sites": [["Sr", "4e", 0.3175, 0.186, 0.4519], ["Ca", "2a", 0, 0, 0], ["Ca", "4e", 0.277, 0.6522, 0.2826], ["Sb", "4e", 0.0053, 0.1234, 0.623], ["Sb", "4e", 0.4012, 0.5405, 0.6766]], "relaxed_in": "r²SCAN+rVV10", "starting_structure": "a guess, made by putting other elements into another crystal's structure, and relaxing or resizing it with learned potentials"}, "ground_state": {"method": "r²SCAN+rVV10", "program": "dft", "energy_above_hull_meV_per_atom": 0, "magnetic_order": "none"}, "notes_on_the_results": {"notes": ["The conduction band comes within 0.02 eV of its bottom at a point near k = (0.38, 0, −0.49) too.", "The gap of these bands, 0.29 eV, is well under HSE06's with spin–orbit coupling, 0.52, so their edges may be other states than the real ones, or have other shapes.", "The remaining notes are on the crystal's structure and ground state.", "In r²SCAN+rVV10, a gap as narrow as this crystal's is often half the real one, or less."], "on_the_method": {"known_error": "These bands' gap is far from HSE06's, which our tests don't cover, and a light band's mass can then be off by a factor of two or more."}}, "run_times": {"this_property": ["r²SCAN+rVV10 single point with band energies, 7 runs (18 atoms, 40 k-points): from 13 s (bands at 2 k-points) to 70 s (bands at 320 k-points) on 16 vCPUs (AMD EPYC), summing to 4.5 min.", "BoltzTraP2, band interpolation and Boltzmann transport (18 atoms, 5 bands, 738 irreducible k-points): 18 s on 4 vCPUs (AMD EPYC).", "Together these used 72 vCPU-minutes."]}}